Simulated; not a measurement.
{"subject": "Diffusion of N as an interstitial along the coincidence interface of Al3Sc(111) with O-terminated α-quartz SiO2(0001)", "series": ["Interstitials diffusing along the coincidence interface of Al3Sc(111) with O-terminated α-quartz SiO2(0001), in which the moving element changes", "Diffusion of N as an interstitial along interfaces of Al3Sc (L12), in which the liner or cap changes"], "method": "Plane-wave PAW r²SCAN, at a cutoff of 540 eV, with no spin–orbit coupling, zero-point energy, tunnelling or entropy. The periodic cell has 148 sites and one defect, 10.0 Å from its images. Its size is fixed, as are the atoms at its second interface, 15.5 Å away through the Al3Sc and 10.6 Å on the other side. The perfect crystal's cell has 108 sites, and meshes that are about as dense. A learned potential proposed the defect's forms and the hops between them, some of several atoms at once, from 4.5 Å into the Al3Sc, where heights are negative, to 1.0 Å beyond the interface. The guest wasn't tried on the sites of the SiO2 or inside that, where it may lie lower. An optimiser of ours then relaxed on r²SCAN's forces the forms that might be lowest, and the forms and saddles of the lowest routes, aiming at 0.03 eV/Å, on 4 k-points and with a Gaussian smearing of 0.25 eV. Those runs had no spin. Hops in which atoms pass from site to site in a ring round the cell, or that take an antisite about half its width from the rest of the defect, were left out. Each relaxed hop was traced from end to end, in steps that move no atom by more than about 1 Å, so a short one may have no points but its ends and its top. No frequencies were calculated. Each energy is a single point on 27 k-points, with a search for lower electronic states, extrapolated from a smearing of 0.15 eV. There the program solves a few k-points and interpolates to the rest, and the search's trials take a coarser mesh. The other methods are such single points on r²SCAN's deciding structures, on 27 k-points, scaled to their own volume of Al3Sc: PBEsol (510 eV, lengths × 0.9961) and RPBE (510 eV, lengths × 1.0128). Lengths, charges and moments are r²SCAN's. A route is a chain of hops that carries N on without end, at least partly along the named direction, and its migration barrier is its highest point over that defect's lowest form. Each migration barrier counts from the lowest state in its own cell, so where the interface binds the mover it can have a higher one than the crystal and still carry more.", "known_errors": "In random cases without a gap, a second search, twice as hard and on another potential, changed the easiest direction's value by 0.03 eV on average (2% of the mean value), and by over 0.1 eV in 4 of 32, and the other direction's by 0.02 eV on average (1% of the mean value), and by over 0.1 eV in 3 of 32. In tests, mostly of metals' grain boundaries, a new search in a cell of about twice the area changed the easiest direction's value by 0.15 eV on average (8% of the mean value), and by over 0.1 eV in 7 of 12, and the other direction's by 0.13 eV on average (6% of the mean value), and by over 0.1 eV in 3 of 11. One ordered boundary or interface at 0 K isn't a real one, which is more disordered and has many routes.", "lab_check": "This sort missed its lab check, of activation energies along wires' interfaces. Differences between liners or caps were off by 0.39 eV, or 128% of their measured size. Real liners and caps are often amorphous, and ours are crystals.", "clean_interface": {"method": "r²SCAN", "surface_cells_of_wire_and_partner": [3, 4], "angle_between_their_shortest_lattice_vectors_deg": 30.0, "wire_strain_percent": 0, "partner_principal_strains_percent": [1.7, 1.7], "wire_thickness_A": 15.5, "partner_thickness_A": 10.6, "wire_atoms_in_a_full_layer": 12, "wire_atoms_added_at_the_interface": 8, "wires_outer_layers": [{"atoms": 8, "spacing_from_the_partners_first_layer_A": 1.27}], "pairs_across_the_interface": {"Al-O": {"shortest_A": 1.75, "within_2.24_A": {"pairs_per_nm2": 10.4, "mean_A": 1.86}}, "Al-Si": {"shortest_A": 2.98}, "Sc-O": {"shortest_A": 2.05, "within_2.83_A": {"pairs_per_nm2": 6.9, "mean_A": 2.21}}, "Sc-Si": {"shortest_A": 3.06, "within_3.37_A": {"pairs_per_nm2": 2.3, "mean_A": 3.07}}}, "work_of_parting_one_layer_within_the_wire_J_m2": 2.08, "partner": "Every layer of it has distorted, by 0.23 to 0.9 Å.", "found_by": "learned potentials' searches over translations and the number of the wire's formula units, with the lowest forms relaxed in r²SCAN. The orientation and termination were chosen, and the interface was kept sharp."}, "in_the_perfect_crystal": [{"defect": "N as an interstitial", "searched": {"PET-MAD": {"starts": 25, "forms": 2, "paths": 14}, "r²SCAN": {"forms": 2, "paths": 2}}, "forms": [{"form": "A", "N": {"neighbours_A": {"Al": [2.02, 2.02, 2.02, 2.02], "Sc": [2.16, 2.16]}, "next_atom_beyond_those_A": 3.56, "Voronoi_volume_A3": 8.8, "Bader_charge_e": -2.69}, "over_the_lowest_form_eV": {"r²SCAN": 0.0}}, {"form": "B", "N": {"neighbours_A": {"Al": [1.83, 1.83, 1.84], "Sc": [2.07]}, "next_atom_beyond_those_A": 3.17, "Voronoi_volume_A3": 10.4, "Bader_charge_e": -2.44}, "over_the_lowest_form_eV": {"r²SCAN": 0.7}}], "main_hops": [{"hop": 1, "between_forms": ["B", "B"], "atoms_that_move_A": [["N", 1.68]], "N_at_the_top": {"neighbours_A": {"Al": [1.81, 1.81]}, "next_atom_beyond_those_A": 2.06, "Voronoi_volume_A3": 9.7, "Bader_charge_e": -2.6}, "top_over_its_two_ends_eV": {"r²SCAN": [0.22, 0.22]}, "top_over_the_lowest_form_eV": {"r²SCAN": 0.92}}, {"hop": 2, "between_forms": ["A", "B"], "atoms_that_move_A": [["N", 1.89]], "N_at_the_top": {"neighbours_A": {"Al": [1.79, 1.79]}, "next_atom_beyond_those_A": 2.12, "Voronoi_volume_A3": 10.3, "Bader_charge_e": -2.34}, "top_over_its_two_ends_eV": {"r²SCAN": [1.06, 0.36]}, "top_over_the_lowest_form_eV": {"r²SCAN": 1.06}}], "lowest_route_in_any_direction": {"hops_in_a_repeat": 3, "repeat_A": 4.09, "highest_hop": 2, "migration_barrier_eV": {"r²SCAN": 1.06, "PBEsol": 1.1, "RPBE": 0.9}}}], "at_the_interface": [{"defect": "N as an interstitial", "searched": {"PET-MAD": {"starts": 217, "forms": 89, "paths": 566}, "r²SCAN": {"forms": 25, "paths": 18, "further_tops_looked_at": 20}}, "forms": [{"form": "A", "N": {"height_A": -1.29, "neighbours_A": {"Al": [1.92], "Sc": [2.04, 2.04, 2.33]}, "next_atom_beyond_those_A": 2.94, "Voronoi_volume_A3": 13.5}, "over_the_lowest_form_eV": {"r²SCAN": 0.0}}, {"form": "B", "N": {"height_A": -0.75, "neighbours_A": {"Al": [1.9, 2.0], "Sc": [2.03, 2.08]}, "next_atom_beyond_those_A": 2.91, "Voronoi_volume_A3": 12.6}, "atoms_between_sites": ["Al", "N"], "host_atoms_well_off_their_sites": 1, "over_the_lowest_form_eV": {"r²SCAN": 0.07}}, {"form": "C", "N": {"height_A": -1.87, "neighbours_A": {"Al": [1.91, 1.92, 2.0], "Sc": [2.14, 2.26]}, "next_atom_beyond_those_A": 2.67, "Voronoi_volume_A3": 11.2}, "over_the_lowest_form_eV": {"r²SCAN": 0.08}}, {"form": "D", "N": {"height_A": -0.74, "neighbours_A": {"Al": [1.82, 1.84], "Sc": [2.02, 2.28]}, "next_atom_beyond_those_A": 2.89, "Voronoi_volume_A3": 12.0}, "atoms_between_sites": ["Al", "Al", "N", "O"], "host_atoms_well_off_their_sites": 3, "over_the_lowest_form_eV": {"r²SCAN": 0.16}}, {"form": "E", "N": {"height_A": -0.95, "neighbours_A": {"Al": [1.81, 1.84, 1.98], "Sc": [1.97]}, "next_atom_beyond_those_A": 2.56, "Voronoi_volume_A3": 11.4}, "over_the_lowest_form_eV": {"r²SCAN": 0.61}}, {"form": "F", "N": {"height_A": -1.88, "neighbours_A": {"Al": [1.81, 1.95, 1.98], "Sc": [2.1]}, "next_atom_beyond_those_A": 2.75, "Voronoi_volume_A3": 12.0}, "atoms_between_sites": ["Al", "N", "O", "Sc"], "host_atoms_well_off_their_sites": 3, "over_the_lowest_form_eV": {"r²SCAN": 0.84}}, {"form": "G", "N": {"height_A": -1.94, "neighbours_A": {"Al": [1.88, 1.9], "Sc": [1.98, 2.22]}, "next_atom_beyond_those_A": 2.64, "Voronoi_volume_A3": 11.6}, "over_the_lowest_form_eV": {"r²SCAN": 1.02}}], "main_hops": [{"hop": 1, "between_forms": ["F", "C"], "atoms_that_move_A": [["N", 1.98], ["Sc", 1.65], ["Al", 0.93]], "N_at_the_top": {"height_A": -1.6, "neighbours_A": {"Al": [1.86, 1.9], "Sc": [2.05, 2.1]}, "next_atom_beyond_those_A": 2.55, "Voronoi_volume_A3": 11.8}, "top_over_its_two_ends_eV": {"r²SCAN": [0.62, 1.38]}, "top_over_the_lowest_form_eV": {"r²SCAN": 1.46}}, {"hop": 2, "between_forms": ["E", "D"], "atoms_that_move_A": [["N", 1.77], ["Al", 1.06], ["Sc", 0.88]], "N_at_the_top": {"height_A": -0.77, "neighbours_A": {"Al": [1.86, 1.96], "Sc": [2.06]}, "next_atom_beyond_those_A": 2.53, "Voronoi_volume_A3": 12.6}, "top_over_its_two_ends_eV": {"r²SCAN": [0.91, 1.36]}, "top_over_the_lowest_form_eV": {"r²SCAN": 1.52}}, {"hop": 3, "between_forms": ["G", "D"], "atoms_that_move_A": [["N", 3.07], ["Al", 1.12], ["Al", 0.86], ["O", 0.84]], "N_at_the_top": {"height_A": -1.37, "neighbours_A": {"Al": [1.86, 1.91], "Sc": [2.06, 2.11]}, "next_atom_beyond_those_A": 2.49, "Voronoi_volume_A3": 10.5}, "top_over_its_two_ends_eV": {"r²SCAN": [0.61, 1.47]}, "top_over_the_lowest_form_eV": {"r²SCAN": 1.63}}, {"hop": 4, "between_forms": ["A", "G"], "atoms_that_move_A": [["N", 2.71]], "N_at_the_top": {"height_A": -1.88, "neighbours_A": {"Al": [1.89, 1.98, 2.03], "Sc": [2.03]}, "next_atom_beyond_those_A": 2.88, "Voronoi_volume_A3": 13.0}, "top_over_its_two_ends_eV": {"r²SCAN": [1.68, 0.66]}, "top_over_the_lowest_form_eV": {"r²SCAN": 1.68}}], "lowest_route_along_[10-1]": {"hops_in_a_repeat": 9, "repeat_A": {"[10-1]": 8.67, "[-12-1]": 5.0}, "highest_hop": 4, "migration_barrier_eV": {"r²SCAN": 1.68, "PBEsol": 1.57, "RPBE": 1.58}}, "lowest_route_along_[-12-1]": {"hops_in_a_repeat": 9, "repeat_A": {"[10-1]": 8.67, "[-12-1]": 5.0}, "highest_hop": 4, "migration_barrier_eV": {"r²SCAN": 1.68, "PBEsol": 1.57, "RPBE": 1.58}}}], "result": {"in the perfect crystal": {"migration_barrier_eV": {"r²SCAN": 1.06, "PBEsol": 1.1, "RPBE": 0.9}}, "along [10-1]": {"migration_barrier_eV": {"r²SCAN": 1.68, "PBEsol": 1.57, "RPBE": 1.58}}, "along [-12-1]": {"migration_barrier_eV": {"r²SCAN": 1.68, "PBEsol": 1.57, "RPBE": 1.58}}, "segregation_energy_eV_negative_if_bound": {"r²SCAN": -1.86, "PBEsol": -1.57, "RPBE": -1.69}, "easiest_top_over_the_lowest_state_in_the_perfect_crystal_eV": {"r²SCAN": -0.18, "PBEsol": 0.0, "RPBE": -0.12}, "easiest_direction_less_the_perfect_crystal_eV": {"r²SCAN": 0.61, "PBEsol": 0.47, "RPBE": 0.67}, "agreement": "The methods agree on the sign. In r²SCAN, PBEsol and RPBE the migration barrier is higher along the interface. They span 0.20 eV, or 30% of the largest.", "with_the_segregation_energy_counted": {"about": "That difference plus the segregation energy is the change in the activation energy of the flux that this defect carries, while it's dilute and in equilibrium with the perfect crystal. A strongly bound one soon fills its sites, and then gains less. Another defect may carry more.", "easiest_direction_less_the_perfect_crystal_eV": {"r²SCAN": -1.24, "PBEsol": -1.1, "RPBE": -1.02}, "agreement": "The methods agree on the sign. In r²SCAN, PBEsol and RPBE that flux has a lower activation energy along the interface. They span 0.22 eV, or 18% of the largest."}, "log10_rates": {"about": "The common logarithm of (kT/h) exp(−E/kT), per second, with that migration barrier as E. The prefactor is assumed, and entropies and correlation are left out, so it may be off by a few powers of ten. It's for a defect that is already there.", "at_100_C": {"easiest direction": {"r²SCAN": -9.8, "PBEsol": -8.3, "RPBE": -8.4, "spread": 1.5}, "perfect crystal": {"r²SCAN": -1.4, "PBEsol": -2.0, "RPBE": 0.7, "spread": 2.7}}, "at_400_C": {"easiest direction": {"r²SCAN": 0.6, "PBEsol": 1.4, "RPBE": 1.3, "spread": 0.8}, "perfect crystal": {"r²SCAN": 5.2, "PBEsol": 4.9, "RPBE": 6.4, "spread": 1.5}}}}, "structures": {"of": "N as an interstitial, at the interface, relaxed in r²SCAN", "cell_A": [[8.6688, 5.0049, 0.0], [-8.6688, 5.0049, 0.0], [-0.9895, 0.6145, 26.0755]], "interface_at_z_A": 13.04, "symbols": "Sc Al Al Al Sc Al Al Al Sc Al Al Al Si Si Si Si O O O O O O O O Sc Al Al Al Sc Al Al Al Sc Al Al Al Sc Al Al Al Sc Al Al Al Sc Al Al Al Sc Al Al Al Sc Al Al Al Sc Al Al Al Sc Al Al Al Sc Al Al Al Sc Al Al Al Sc Al Al Al Sc Al Al Al Sc Al Al Al O O O O O O O O Si Si Si Si O O O O O O O O Si Si Si Si O O O O O O O O Si Si Si Si O O O O O O O O Si Si Si Si O O O O O O O O Al Al Sc Sc Al Al Al Al N", "lowest_form_A": [[6.62, 5.9, 24.07], [-0.45, 3.31, 24.2], [0.95, 0.93, 24.43], [4.86, -1.76, 24.42], [3.77, 0.8, 24.43], [5.02, 3.24, 24.4], [6.53, 0.67, 23.71], [2.22, 3.28, 23.62], [0.77, 5.94, 24.16], [2.31, 8.43, 23.85], [3.84, 5.72, 24.38], [-0.73, 8.46, 24.28], [2.35, 1.06, 21.57], [6.81, -1.49, 21.54], [7.24, 3.11, 21.75], [2.38, 6.01, 21.69], [2.1, 2.58, 21.96], [6.52, -0.01, 22.06], [7.32, 4.43, 22.68], [1.9, 7.37, 22.42], [2.56, 5.07, 23.05], [7.75, 2.05, 22.97], [7.21, -2.46, 22.8], [2.21, 0.18, 22.99], [1.85, 8.51, 0.44], [3.28, 1.04, 0.58], [4.74, -1.43, 0.65], [0.38, 1.09, 0.52], [7.62, -1.38, 0.39], [0.4, 6.06, 0.51], [1.88, 3.61, 0.5], [6.17, 1.09, 0.62], [4.72, 3.53, 0.66], [6.21, 6.05, 0.58], [7.59, 3.59, 0.48], [3.35, 6.05, 0.43], [4.76, 6.89, 2.93], [6.22, -0.61, 2.91], [7.66, -3.08, 2.87], [3.3, -0.61, 2.91], [1.88, 1.92, 2.89], [3.29, 4.42, 2.91], [4.76, 1.89, 2.95], [0.42, 4.41, 2.87], [7.66, 1.93, 2.88], [0.43, 9.43, 2.87], [1.87, 6.91, 2.88], [6.21, 4.41, 2.94], [7.68, 5.27, 5.25], [0.46, 2.77, 5.25], [1.9, 0.25, 5.24], [6.24, -2.25, 5.28], [4.79, 0.23, 5.29], [6.23, 2.75, 5.28], [7.68, 0.26, 5.25], [3.35, 2.76, 5.28], [1.9, 5.28, 5.28], [3.36, 7.75, 5.29], [4.79, 5.26, 5.32], [0.46, 7.77, 5.23], [1.92, 8.58, 7.58], [3.36, 1.07, 7.59], [4.81, -1.4, 7.72], [0.46, 1.08, 7.58], [7.7, -1.39, 7.63], [0.47, 6.11, 7.62], [1.91, 3.64, 7.62], [6.23, 1.08, 7.62], [4.79, 3.59, 7.7], [6.24, 6.11, 7.66], [7.69, 3.62, 7.58], [3.39, 6.12, 7.74], [4.91, 7.04, 10.22], [6.49, -0.58, 10.2], [7.82, -3.16, 9.87], [3.26, -0.57, 9.96], [1.94, 1.99, 9.86], [3.36, 4.49, 10.26], [4.8, 1.76, 9.96], [0.54, 4.5, 10.04], [7.7, 1.95, 9.92], [0.48, 9.42, 9.89], [1.9, 6.88, 10.18], [6.4, 4.52, 10.0], [3.17, 3.06, 13.9], [-0.49, 5.68, 13.92], [0.02, 0.43, 13.31], [3.77, -2.01, 13.59], [0.57, 3.4, 13.26], [5.27, 1.44, 13.36], [5.64, 6.11, 13.58], [0.93, 7.97, 13.69], [0.08, 4.32, 14.5], [4.29, 2.08, 14.49], [4.51, 6.87, 14.49], [0.26, 9.29, 14.44], [3.62, 0.74, 15.13], [7.56, -1.71, 15.04], [7.58, 3.7, 15.09], [3.44, 5.76, 14.99], [1.13, 4.62, 15.68], [5.17, 2.81, 15.63], [5.2, -2.42, 15.76], [1.16, -0.08, 15.62], [2.55, 0.43, 16.3], [6.6, -1.88, 16.36], [6.55, 3.29, 16.27], [2.47, 5.36, 16.22], [2.38, 1.75, 17.22], [6.45, -0.43, 17.03], [6.24, 4.62, 17.12], [2.13, 6.74, 17.0], [3.18, 4.31, 17.22], [7.15, 2.12, 17.22], [7.2, -2.94, 17.41], [3.13, -0.78, 17.17], [2.79, 3.03, 18.14], [6.97, 0.74, 18.04], [6.97, 5.63, 18.15], [2.76, 7.88, 17.96], [4.05, 2.72, 19.09], [-0.26, 5.33, 18.64], [-0.26, 10.01, 18.55], [4.12, 7.34, 18.63], [1.51, 3.42, 19.03], [5.88, 0.87, 19.22], [6.04, 5.78, 19.46], [1.68, 8.25, 19.1], [0.45, 4.4, 19.76], [4.9, 1.79, 20.12], [4.85, 6.77, 19.95], [0.57, 9.25, 19.71], [3.85, 0.88, 20.95], [-0.65, 3.47, 20.46], [-0.4, 8.26, 20.53], [3.74, 5.99, 20.85], [1.18, 5.39, 20.82], [5.8, 2.72, 21.12], [5.47, -2.07, 20.83], [1.26, 0.4, 20.58], [-0.09, 6.76, 12.61], [5.13, 4.86, 12.32], [4.65, -0.35, 12.47], [7.4, -2.81, 12.74], [2.34, 8.1, 12.47], [6.11, 2.53, 12.14], [2.16, 3.05, 12.46], [1.46, 0.52, 12.07], [-2.61, 3.37, 11.75]], "top_of_the_easiest_route_A": [[6.62, 5.9, 24.07], [-0.45, 3.31, 24.2], [0.95, 0.93, 24.43], [4.86, -1.76, 24.42], [3.77, 0.8, 24.43], [5.02, 3.24, 24.4], [6.53, 0.67, 23.71], [2.22, 3.28, 23.62], [0.77, 5.94, 24.16], [2.31, 8.43, 23.85], [3.84, 5.72, 24.38], [-0.73, 8.46, 24.28], [2.35, 1.06, 21.57], [6.81, -1.49, 21.54], [7.24, 3.11, 21.75], [2.38, 6.01, 21.69], [2.1, 2.58, 21.96], [6.52, -0.01, 22.06], [7.32, 4.43, 22.68], [1.9, 7.37, 22.42], [2.56, 5.07, 23.05], [7.75, 2.05, 22.97], [7.21, -2.46, 22.8], [2.21, 0.18, 22.99], [1.8, 8.49, 0.45], [3.24, 1.01, 0.59], [4.69, -1.46, 0.64], [0.33, 1.07, 0.51], [7.58, -1.4, 0.39], [0.35, 6.05, 0.5], [1.82, 3.6, 0.5], [6.12, 1.07, 0.62], [4.66, 3.51, 0.65], [6.17, 6.03, 0.57], [7.54, 3.57, 0.48], [3.31, 6.04, 0.42], [4.67, 6.86, 2.91], [6.14, -0.64, 2.9], [7.58, -3.12, 2.86], [3.22, -0.64, 2.9], [1.79, 1.88, 2.88], [3.21, 4.39, 2.9], [4.68, 1.86, 2.94], [0.33, 4.38, 2.86], [7.57, 1.9, 2.88], [0.35, 9.4, 2.87], [1.78, 6.88, 2.88], [6.12, 4.38, 2.93], [7.56, 5.23, 5.25], [0.33, 2.72, 5.24], [1.78, 0.2, 5.24], [6.12, -2.29, 5.25], [4.67, 0.19, 5.27], [6.11, 2.71, 5.27], [7.55, 0.21, 5.24], [3.22, 2.71, 5.26], [1.77, 5.22, 5.26], [3.23, 7.7, 5.27], [4.66, 5.2, 5.27], [0.34, 7.72, 5.24], [1.77, 8.52, 7.63], [3.21, 1.02, 7.59], [4.66, -1.48, 7.65], [0.32, 1.03, 7.6], [7.53, -1.44, 7.59], [0.3, 6.04, 7.61], [1.74, 3.57, 7.65], [6.07, 1.02, 7.62], [4.62, 3.54, 7.67], [6.06, 6.05, 7.6], [7.55, 3.56, 7.58], [3.2, 6.03, 7.64], [4.56, 6.84, 9.98], [6.24, -0.76, 10.32], [7.53, -3.29, 9.88], [3.2, -0.66, 9.96], [1.83, 1.88, 9.88], [3.17, 4.38, 10.23], [4.67, 1.78, 10.0], [0.26, 4.35, 10.25], [7.54, 1.86, 9.89], [0.32, 9.37, 9.97], [1.7, 6.77, 10.17], [6.2, 4.41, 9.91], [3.34, 3.16, 13.95], [-0.41, 5.58, 13.77], [0.15, 0.32, 13.38], [3.9, -1.92, 13.53], [0.81, 3.29, 13.41], [5.36, 1.54, 13.41], [5.8, 6.28, 13.52], [1.04, 7.87, 13.69], [0.23, 4.34, 14.5], [4.39, 2.15, 14.57], [4.64, 6.98, 14.45], [0.39, 9.16, 14.5], [3.68, 0.78, 15.12], [7.71, -1.7, 15.08], [7.69, 3.61, 15.14], [3.6, 5.86, 14.98], [1.24, 4.78, 15.67], [5.25, 2.81, 15.76], [5.3, -2.3, 15.73], [1.29, -0.17, 15.67], [2.63, 0.47, 16.31], [6.69, -1.79, 16.37], [6.64, 3.34, 16.34], [2.6, 5.47, 16.2], [2.4, 1.84, 17.15], [6.54, -0.32, 16.98], [6.33, 4.74, 17.07], [2.24, 6.86, 16.95], [3.24, 4.4, 17.23], [7.22, 2.23, 17.36], [7.23, -2.84, 17.47], [3.25, -0.66, 17.26], [2.82, 3.1, 18.11], [7.02, 0.79, 18.07], [7.01, 5.71, 18.16], [2.82, 7.97, 17.97], [4.08, 2.74, 19.06], [-0.23, 5.36, 18.67], [-0.24, 10.05, 18.56], [4.15, 7.38, 18.65], [1.54, 3.45, 19.01], [5.89, 0.87, 19.22], [6.05, 5.8, 19.45], [1.69, 8.28, 19.08], [0.47, 4.39, 19.77], [4.9, 1.8, 20.11], [4.85, 6.77, 19.96], [0.58, 9.26, 19.71], [3.84, 0.88, 20.93], [-0.65, 3.46, 20.45], [-0.4, 8.27, 20.53], [3.74, 5.99, 20.83], [1.17, 5.37, 20.84], [5.8, 2.72, 21.11], [5.47, -2.07, 20.85], [1.26, 0.4, 20.59], [-0.07, 6.75, 12.52], [5.17, 5.03, 12.25], [4.38, -0.04, 12.49], [7.79, -2.91, 12.91], [2.44, 7.97, 12.42], [6.13, 2.64, 12.15], [2.34, 2.96, 12.5], [1.57, 0.39, 12.11], [-0.98, 3.1, 11.16]]}, "run_times": ["search for forms and paths on the learned potential PET-MAD (149 atoms): 4,127 s on 16 vCPUs (AMD EPYC).", "r²SCAN relaxations of forms, paths and saddles in the DFT code, 54 runs (109 to 149 atoms): 176 to 4,046 s each on 8 vCPUs (AMD EPYC, Intel Xeon).", "search for forms and paths on the learned potential PET-MAD, 16 runs (109 to 149 atoms): 3 to 1,554 s each on 8 vCPUs (AMD EPYC, Intel Xeon).", "r²SCAN single point, with a search for lower electronic states, in the DFT code, 11 runs (149 atoms): 32 to 51 s each on one H100.", "PBEsol stresses of the perfect crystal, for its lattice, in the DFT code (4 atoms): 5 s on 16 vCPUs (AMD EPYC).", "PBEsol single point, with a search for lower electronic states, in the DFT code, 3 runs (149 atoms): 19 s each on one H100.", "RPBE stresses of the perfect crystal, for its lattice, in the DFT code (4 atoms): 5 s on 16 vCPUs (AMD EPYC).", "RPBE single point, with a search for lower electronic states, in the DFT code, 3 runs (149 atoms): 24 to 29 s each on one H100.", "r²SCAN single point, with a search for lower electronic states, in the DFT code (148 atoms): 692 s on 16 vCPUs (AMD EPYC).", "PBEsol single point, with a search for lower electronic states, in the DFT code (148 atoms): 256 s on 16 vCPUs (AMD EPYC).", "RPBE single point, with a search for lower electronic states, in the DFT code (148 atoms): 283 s on 16 vCPUs (AMD EPYC).", "r²SCAN single point, with a search for lower electronic states, in the DFT code, 5 runs (108 to 109 atoms): 394 to 823 s each on 8 vCPUs (AMD EPYC, Intel Xeon).", "PBEsol single point, with a search for lower electronic states, in the DFT code, 3 runs (108 to 109 atoms): 129 to 390 s each on 8 vCPUs (AMD EPYC, Intel Xeon).", "RPBE single point, with a search for lower electronic states, in the DFT code, 3 runs (108 to 109 atoms): 135 to 440 s each on 8 vCPUs (AMD EPYC, Intel Xeon)."]}